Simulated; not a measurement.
{"property": "segregation of a dopant, solute or vacancy to a planar fault", "host": "AlN", "host_structure": "wurtzite", "fault": "I1 stacking fault on (0 0 0 1)", "guest": "Mg on a site of Al, at a charge of −1", "series": ["Guests on sites of Al at the I1 stacking fault on (0 0 0 1) in wurtzite AlN"], "definition": "A segregation energy is that of the cell with the guest at a site, less that with it at the reference, 13.4 Å from the fault's middle. A negative one means that the fault binds the guest. The cell has a uniform background of opposite charge, and no free carriers. The record is for this charge alone, which needn't be the stable one. The fault is polar: in r²SCAN an electron's potential energy steps by −0.275 eV across it, as the height rises towards the cation face. So a negative guest lies 0.275 eV higher anywhere below the fault, until free carriers screen the step. Its energies are shifted to count from the crystal on the other side, with the repeated cell's own field taken out. Every method takes r²SCAN's step, so they agree more than they otherwise would. ", "method": "r²SCAN in VASP 6.6.1, with plane waves and PAW, in a fixed periodic cell of 264 sites, in which the faults lie 27 Å apart and the guest 10.8 Å from its images. The learned potential PET-MAD, which knows no charge, relaxed 24 starts, with the guest or its neighbours pushed off each site. r²SCAN relaxed every atom, from each ideal site, shaken and without symmetry. It took the PAW files N, Al and Mg, and our own optimiser moved the atoms. Any Bader charges are critic2's, on VASP's grid, and any moments are within the PAW spheres. The plane waves had a cutoff of 500 eV, with Gaussian smearing of 0.01 eV, and energies are taken to zero width. The k-mesh was 2×2×1, shifted off Γ. Each final structure was run with and without spin, unless it had closed shells and a gap of over 0.4 eV, and the lower state kept. HSE06 and PBEsol repeated the main sites as single points on r²SCAN's structures, at 500 and 500 eV. The structures were scaled by 1.002 for PBEsol, which brings the pure host to that functional's own volume. HSE06 began from r²SCAN's spin, at the one k-point (¼, ¼, ¼) and with a coarser grid for the orbitals, and its energies add r²SCAN's change from those to its own mesh and grid. There is no spin–orbit coupling, and no vibration or temperature. Neighbours are listed out to 2.30 Å, or to 1.22 times the nearest one's distance if that is more. The clean fault's and the perfect crystal's values are from smaller cells, with their own meshes and cutoffs. VASP's warning BRMIX is harmless where it comes from starting a charged cell with neutral atoms' densities.", "known_errors": "No segregation energy has been checked against a measurement. Wider or longer cells moved ten guests' energies by 0.003 eV (3%) on average, and at most by 0.019. A search with about three times the starts, and harder shakes, changed one of 32 cases drawn at random by over 0.01 eV: an interstitial H, by 0.08. None of those guests had a lone pair. Any checks and tests that are quoted were made in another program, our DFT code, on like cells. On 33 cases in semiconductors, the two programs' segregation energies differed on average by 0.005 eV (2%) in r²SCAN and 0.004 (2%) in HSE06, and at most by 0.04 of 1.5 eV.", "segregation_energy_on_the_site_nearest_the_fault's_middle_eV": {"r2SCAN": 0.196, "HSE06": 0.197, "PBEsol": 0.198}, "agreement": "The methods agree on the sign. They span 0.002, or 1% of their mean size.", "lowest_site_near_the_fault": {"height_ang": 4.04, "segregation_energy_eV": {"r2SCAN": -0.005, "HSE06": -0.004, "PBEsol": 0.0}}, "sites": [{"height_ang": -0.96, "segregation_energy_eV": {"r2SCAN": 0.196, "HSE06": 0.197, "PBEsol": 0.198}, "r2SCAN": {"without_the_guest": {"stacking": "cubic", "neighbours_ang": "3 N at 1.888, 1 N at 1.909"}, "neighbours_ang": "3 N at 2.021, 1 N at 2.063", "move_off_the_site_ang": 0.01, "bader_charge_e": 1.6, "gap_on_a_mesh_that_misses_the_band_edges_eV": 4.9}}, {"height_ang": 1.55, "segregation_energy_eV": {"r2SCAN": 0.077, "HSE06": 0.077, "PBEsol": 0.074}, "r2SCAN": {"without_the_guest": {"stacking": "hexagonal", "neighbours_ang": "3 N at 1.892, 1 N at 1.897"}, "neighbours_ang": "3 N at 2.022, 1 N at 2.043", "move_off_the_site_ang": 0.01, "bader_charge_e": 1.6, "gap_on_a_mesh_that_misses_the_band_edges_eV": 5.03}}, {"height_ang": -3.45, "segregation_energy_eV": {"r2SCAN": 0.306}, "r2SCAN": {"without_the_guest": {"stacking": "hexagonal", "neighbours_ang": "3 N at 1.888, 1 N at 1.897"}, "neighbours_ang": "3 N at 2.019, 1 N at 2.043", "move_off_the_site_ang": 0.01, "bader_charge_e": 1.6, "gap_on_a_mesh_that_misses_the_band_edges_eV": 4.86}}, {"height_ang": 4.04, "segregation_energy_eV": {"r2SCAN": -0.005, "HSE06": -0.004, "PBEsol": 0.0}, "r2SCAN": {"without_the_guest": {"stacking": "hexagonal", "neighbours_ang": "3 N at 1.888, 1 N at 1.897"}, "neighbours_ang": "3 N at 2.019, 1 N at 2.049", "move_off_the_site_ang": 0.0, "bader_charge_e": 1.6, "gap_on_a_mesh_that_misses_the_band_edges_eV": 5.1}}, {"height_ang": 11.51, "segregation_energy_eV": {"r2SCAN": -0.002}, "r2SCAN": {"without_the_guest": {"stacking": "hexagonal", "neighbours_ang": "3 N at 1.888, 1 N at 1.897"}, "neighbours_ang": "3 N at 2.019, 1 N at 2.048", "move_off_the_site_ang": 0.0, "bader_charge_e": 1.6, "gap_on_a_mesh_that_misses_the_band_edges_eV": 4.73}}, {"height_ang": -13.4, "role": "the reference", "stands_at_eV": 0.275, "r2SCAN": {"without_the_guest": {"stacking": "hexagonal", "neighbours_ang": "3 N at 1.888, 1 N at 1.897"}, "neighbours_ang": "3 N at 2.019, 1 N at 2.049", "move_off_the_site_ang": 0.0, "bader_charge_e": 1.6, "gap_on_a_mesh_that_misses_the_band_edges_eV": 4.68}}], "clean_fault_r2SCAN": {"energy_mJ_per_m2": 106, "expansion_along_the_normal_ang": 0.034, "volume_for_each_site_ang3": 10.4}, "perfect_crystal_r2SCAN": {"space_group": "P6_3mc (186)", "unstrained_cell_to_which_the_indices_refer": {"a_ang": 3.105, "b_ang": 3.105, "c_ang": 4.976, "alpha": 90.0, "beta": 90.0, "gamma": 120.0}, "bulk_modulus_at_fixed_shape_and_sites_GPa": 213, "unstrained_gap_on_its_own_denser_mesh_eV": 4.93}, "structures_r2SCAN": {"about": "The atoms are those nearest the guest, in Å from it, with z along the fault's normal.", "cell_ang": [[9.316, -5.378, 0.0], [0.0, 10.757, 0.0], [-1.553, 0.896, 27.401]], "at_a_height_of_-0.96_ang": ["Mg 0.000 0.000 0.000", "N 0.000 1.922 -0.625", "N -1.665 -0.961 -0.625", "N 1.665 -0.961 -0.625", "N -0.001 0.000 2.063", "Al 0.001 1.809 -2.471", "Al -1.566 -0.905 -2.471", "Al 1.567 -0.905 -2.471", "N 0.001 0.000 -3.067", "Al 1.548 0.894 2.528", "Al -0.001 -1.788 2.528", "Al -1.550 0.894 2.528", "Al 1.546 2.701 -0.003", "Al 3.112 -0.012 -0.003", "Al -1.566 -2.690 -0.003", "Al 1.566 -2.689 -0.003", "Al -3.112 -0.012 -0.003", "Al -1.546 2.701 -0.003"], "at_the_reference": ["Mg 0.000 0.000 0.000", "N 1.664 0.961 -0.618", "N 0.000 -1.922 -0.618", "N -1.664 0.961 -0.618", "N 0.000 0.000 2.049", "Al 1.567 0.904 -2.463", "Al 0.000 -1.809 -2.463", "Al -1.566 0.904 -2.463", "N 0.000 0.000 -3.060", "Al 1.548 0.893 2.505", "Al -1.548 0.893 2.505", "Al 0.000 -1.788 2.506", "Al 1.568 2.688 0.006", "Al 3.112 0.014 0.006", "Al -1.544 -2.702 0.005", "Al 1.544 -2.702 0.006", "Al -3.112 0.014 0.005", "Al -1.568 2.688 0.006"]}, "run_times": ["r²SCAN relaxation of the perfect crystal, in VASP (4 atoms): 257 s on 16 vCPUs (Intel Xeon).", "r²SCAN relaxation of a fault, with single points of it and of the perfect crystal, in VASP, 2 runs (22 to 38 atoms): 681 to 1,971 s each on 32 vCPUs (AMD EPYC).", "a search of a guest's sites and forms on the learned potential PET-MAD (264 atoms): 117 s on 16 vCPUs (AMD EPYC).", "r²SCAN runs of the wide cell without a guest, in VASP, 2 runs (264 atoms): 867 to 7,296 s each on 32 vCPUs (AMD EPYC, Intel Xeon).", "r²SCAN relaxation and single point of a guest at one site, in VASP, 6 runs (264 atoms): 3,515 to 6,434 s each on 32 vCPUs (AMD EPYC, Intel Xeon).", "HSE06 single points on r²SCAN's structures, in VASP, 4 runs (264 atoms): 2,142 to 3,954 s each on 32 vCPUs (AMD EPYC, Intel Xeon).", "PBEsol search for the perfect crystal's volume, in VASP (4 atoms): 31 s on 16 vCPUs (Intel Xeon).", "PBEsol single points on r²SCAN's structures, in VASP, 4 runs (264 atoms): 420 to 542 s each on 32 vCPUs (AMD EPYC)."]}